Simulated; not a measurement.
{"film": "amorphous In–Ga oxide (In:Ga = 3:1)", "defect": "an added H₂ molecule", "series": "H₂ molecules in amorphous In–Ga oxide (In:Ga = 3:1), from site to site", "method": "Plane-wave PAW DFT in our DFT code, at the one k-point (¼, ¼, ¼) and at the film's own fixed lattice. r²SCAN found the structures, with the middle of a smooth cutoff at 330 eV in the searches and then at 540 eV. HSE06, DD-PBE0 and HISS are single points at those structures, at 510 eV. DD-PBE0 has 1/ε∞ = 0.255 of exact exchange, by the film's calculated ε∞, and HISS is a double range-separated hybrid. An even number of electrons was relaxed without spin, and then tested for a lower magnetic state in r²SCAN, but in the hybrids only at saddles with a narrow gap. \"HSE06, relaxed\" is no single point, but has each structure converged again in HSE06. At each charge DFT relaxed starting structures about the site, and for a full shell that stayed there a learned potential proposed more. The lowest form at the site was taken, which needn't be the lowest in the cell. Where hops were searched, it then settled, step by step, into any lower minimum that it reaches with its electrons kept, either over less than 0.2 eV or, if that minimum is no hop away, by a way no higher than its lowest hop. Values are for the settled form unless they say otherwise. Only intact H₂ was searched, and a split pair may lie lower. Its turning is treated as a harmonic vibration, which is crude in a wide void. A hop moves an O or H by over 1.5 Å to another site, or changes what an H is bonded to. It keeps any trapped electrons at every minimum and saddle on its way, and in r²SCAN has a barrier back of at least 0.15 eV. Its barrier is r²SCAN's highest saddle over the start, with no zero-point energy or correction for images. Where it has several, those within 0.1 eV of that one were tested too, and some lower ones, as where its prefactor is large. Its rate adds the waiting time over any of them that lengthens the wait by a quarter or more in some method. An untested one may still be the slowest. A rate is along that one way, and counts no time in any minimum but the start. A hop's end may fall further. A single hop may be undone, so these aren't the activation energies of diffusion. Climbing-image nudged elastic bands (NEBs) ran towards the likeliest neighbouring minima. A saddle was sought at each hump, and any that converged was relaxed down both sides, until saddles, or NEBs with no hump, joined the two ends, or a few rounds had run. The lowest hops found are given, with each sort of end in turn. Rates are from harmonic transition-state theory with quantum modes and no thermal expansion, times Skodje and Truhlar's tunnelling factor for a parabolic barrier. A prefactor is one saddle's rate divided by exp(−barrier/kT), so it includes the zero-point energy, which the barrier leaves out. Every method's rate has r²SCAN's prefactor, in which any other mode within 15 cm⁻¹ of zero counts as 15. The modes are the whole cell's, at the lower cutoff. Structures and charges are r²SCAN's. In, Ga and Zn count as bonded to O within 2.65, 2.35 and 2.5 Å, and to H within 2.45, 2.2 and 2.25. A bond to O is broken or made if it passes that by 0.15 Å on both sides. Coordinates are in Å from the O, the vacant site, the H or the middle of two H.", "film's_making": "The film is modelled by 8 cubic, periodic and stoichiometric cells of 180 atoms, with no surface and no hydrogen of their own. A learned potential cooled each from a melt, at 10 K/ps from 1,900 to 700 K, at no pressure. r²SCAN relaxed the cells to zero pressure, though a cube keeps a shear stress of about 1 GPa, and aged them: it put a vacancy (neutral, and +2) or a proton at each O, or a hydride beside each metal atom, relaxed, undid that and relaxed again, and kept any form that was over 0.04 eV lower with no O–O or metal–metal bond. A wider search can still find lower ones. A sputtered or ALD film isn't made so, and its structure may differ.", "known_errors": "At 34 sites r²SCAN's search was repeated with twice the effort and another seed. Of their 50 lowest barriers, 37 stayed within 0.05 eV. The rest moved by a median of 24%, and three several-fold, mostly as the defect began in another form. At the full cutoff and with opposite finite differences, 12 hops' r²SCAN prefactors moved by 0.08 of a decade (root mean square; 20%), but the harmonic approximation itself wasn't tested. Converged again in cells eight times as large, in r²SCAN at the lower cutoff, 61 barriers moved by 0.10 eV (root mean square; 12% of their mean), and most where the defect rearranges the film widely. Nine more had saddles whose filled level lay over r²SCAN's conduction edge or within 0.3 eV of it, and at least four of those ionised. Even with their electrons kept at the defect, the nine fell by 25% on average (17% in HSE06 at those structures), and two by over 75%. At the same structures, 31 r²SCAN barriers differed in VASP by 0.05 eV (root mean square; 6%). Against the RPA at the same structures, 36 barriers of defects with H were on average 12% lower in r²SCAN, and 7 to 8% in HSE06 and DD-PBE0, while HISS's scattered by 12%. For 24 of bare vacancies, the root mean square difference was 5% in HSE06 and DD-PBE0, 10% in r²SCAN and 14% in HISS.", "lab_check": "We found no measured barrier or rate that is known to be this defect's, so these values are unchecked. Models of films' anneals and transistors' drift that were built on like calculations have missed their tests against measurements.", "cell": {"atoms": "In54 Ga18 O108", "side_Å": 13.25, "film's_density_g/cm³": 6.51}, "site": "cell 8, site 117, an O that was chosen beside its cell's widest void", "charges": [{"charge": "0", "start": {"hydrogen_is": "H₂", "hydrogen": [{"nearest_O_Å": 2.25, "other_H_Å": 0.75, "Bader_charge_e": 0.03}, {"nearest_O_Å": 2.37, "other_H_Å": 0.75, "Bader_charge_e": -0.04}]}, "search": "33 relaxations at neighbouring places, 26 NEBs and 31 saddles", "hops": [{"hop": "from H₂ to one H on metal and a hydroxyl", "saddles_on_the_way": 1, "H_moves_Å": [1.16, 1.31], "film's_change": {"furthest_move": "In by 0.61 Å", "move_over_0.5_Å": "1 In", "bonds_made": "1 In–O and 1 Ga–O"}, "saddle": {"its_unstable_mode_moves_most": "H", "hydrogen": [{"nearest_O_Å": 1.296, "next_O_Å": 2.46, "between_those_O_Å": 2.86, "nearest_O's_metals": "In at 2.11 Å (5 O), In at 2.16 Å (6 O), In at 2.38 Å (6 O)", "other_H_Å": 0.954, "Bader_charge_e": 0.39}, {"nearest_O_Å": 2.245, "its_metals": "In at 2.05 Å (5 O)", "other_H_Å": 0.954, "Bader_charge_e": -0.4}], "atoms_within_3.5_Å_of_the_moving_H_xyz": "H 0.00 0.00 0.00; H 0.91 0.04 -0.28; O -1.19 0.04 0.51; O -0.67 1.10 -2.09; In -0.65 0.12 2.55; O 1.35 2.52 0.01; O -1.08 -1.82 -1.92; O 1.63 -2.37 0.00; In -2.32 1.50 -0.99; In 2.71 -0.79 -0.83; In -2.49 -1.60 -0.03; Ga 0.16 -2.90 -0.98; In 1.16 2.13 -2.26", "imaginary_wavenumber_cm⁻¹": 740}, "end": {"hydrogen_is": "one H on metal and a hydroxyl", "hydrogen": [{"nearest_O_Å": 0.989, "next_O_Å": 2.28, "between_those_O_Å": 2.83, "nearest_O's_metals": "In at 2.12 Å (5 O), In at 2.16 Å (6 O)", "other_H_Å": 1.601, "Bader_charge_e": 0.6}, {"nearest_O_Å": 2.405, "its_metals": "In at 1.84 Å (5 O)", "other_H_Å": 1.601, "Bader_charge_e": -0.46}]}, "end_over_the_start_eV": {"r²SCAN": 0.02, "HSE06": -0.03, "DD-PBE0": -0.03, "HISS": 0.05, "HSE06, relaxed": -0.03}, "barrier_eV": {"r²SCAN": 0.32, "HSE06": 0.44, "DD-PBE0": 0.45, "HISS": 0.64, "HSE06, relaxed": 0.45}, "barrier's_range_across_methods": {"eV": 0.32, "percent_of_their_mean": 68}, "repeats": [{"method": "Exact exchange with RPA correlation in our DFT code, on r²SCAN's orbitals, with a screening cutoff of 200 eV and at the same k-point and structures. The program warns of so coarse a mesh, but in one InGaZnO₄ cell a 2×2×2 one moved a level and two barriers by under 0.01 eV (about 1% of a barrier).", "barrier_eV": 0.62}], "zero-point_change_eV": -0.1, "rates": {"100 °C": {"prefactor_THz": 150.0, "log10_of_the_rate_per_second": {"r²SCAN": 9.8, "HSE06": 8.2, "DD-PBE0": 8.0, "HISS": 5.5, "HSE06, relaxed": 8.0}, "range_in_decades": 4.3, "H's_rate_over_D's": 3.2}, "250 °C": {"prefactor_THz": 52.0, "log10_of_the_rate_per_second": {"r²SCAN": 10.6, "HSE06": 9.4, "DD-PBE0": 9.3, "HISS": 7.5, "HSE06, relaxed": 9.3}, "range_in_decades": 3.0, "H's_rate_over_D's": 2.5}, "400 °C": {"prefactor_THz": 29.0, "log10_of_the_rate_per_second": {"r²SCAN": 11.0, "HSE06": 10.1, "DD-PBE0": 10.1, "HISS": 8.7, "HSE06, relaxed": 10.1}, "range_in_decades": 2.4, "H's_rate_over_D's": 2.2}}}, {"hop": "from H₂ to one H on metal and a hydroxyl", "saddles_on_the_way": 1, "H_moves_Å": [2.03, 1.82], "film's_change": {"furthest_move": "In by 0.57 Å", "move_over_0.5_Å": "1 In", "bonds_made": "2 In–O and 1 Ga–O"}, "saddle": {"its_unstable_mode_moves_most": "H", "hydrogen": [{"nearest_O_Å": 1.237, "next_O_Å": 2.42, "between_those_O_Å": 2.83, "nearest_O's_metals": "In at 2.13 Å (6 O), In at 2.13 Å (4 O), In at 2.19 Å (6 O)", "other_H_Å": 0.984, "Bader_charge_e": 0.42}, {"nearest_O_Å": 2.201, "its_metals": "In at 1.97 Å (5 O)", "other_H_Å": 0.984, "Bader_charge_e": -0.41}], "atoms_within_3.5_Å_of_the_moving_H_xyz": "H 0.00 0.00 0.00; H 0.76 -0.30 0.55; O -0.74 0.61 -0.79; In 1.03 1.83 -1.20; O -1.67 -0.32 1.71; O -1.29 -2.16 -0.86; O 1.16 2.18 1.08; In -0.91 -0.65 -2.50; In -2.50 1.07 0.32; In 2.52 -1.13 0.23; O 1.83 -1.64 -1.68; O 2.97 0.72 -0.90; Ga -0.05 -3.22 0.11; O 1.42 -2.69 1.09; O 1.06 0.69 -3.09", "imaginary_wavenumber_cm⁻¹": 803}, "end": {"hydrogen_is": "one H on metal and a hydroxyl", "hydrogen": [{"nearest_O_Å": 0.981, "next_O_Å": 1.99, "between_those_O_Å": 2.69, "nearest_O's_metals": "In at 2.16 Å (6 O), In at 2.24 Å (6 O), In at 2.40 Å (6 O)", "other_H_Å": 1.816, "Bader_charge_e": 0.6}, {"nearest_O_Å": 2.413, "its_metals": "In at 1.92 Å (5 O), In at 1.97 Å (6 O)", "other_H_Å": 1.816, "Bader_charge_e": -0.46}]}, "end_over_the_start_eV": {"r²SCAN": 0.12, "HSE06": 0.08, "DD-PBE0": 0.08, "HISS": 0.17, "HSE06, relaxed": 0.09}, "barrier_eV": {"r²SCAN": 0.41, "HSE06": 0.49, "DD-PBE0": 0.5, "HISS": 0.65, "HSE06, relaxed": 0.48}, "barrier's_range_across_methods": {"eV": 0.25, "percent_of_their_mean": 49}, "zero-point_change_eV": -0.07, "rates": {"100 °C": {"prefactor_THz": 87.0, "log10_of_the_rate_per_second": {"r²SCAN": 8.5, "HSE06": 7.3, "DD-PBE0": 7.2, "HISS": 5.1, "HSE06, relaxed": 7.5}, "range_in_decades": 3.3, "H's_rate_over_D's": 3.1}, "250 °C": {"prefactor_THz": 34.0, "log10_of_the_rate_per_second": {"r²SCAN": 9.6, "HSE06": 8.8, "DD-PBE0": 8.7, "HISS": 7.2, "HSE06, relaxed": 8.9}, "range_in_decades": 2.4, "H's_rate_over_D's": 2.5}, "400 °C": {"prefactor_THz": 20.0, "log10_of_the_rate_per_second": {"r²SCAN": 10.3, "HSE06": 9.6, "DD-PBE0": 9.6, "HISS": 8.4, "HSE06, relaxed": 9.7}, "range_in_decades": 1.9, "H's_rate_over_D's": 2.2}}}, {"hop": "H₂ moves to another place", "saddles_on_the_way": 2, "H_moves_Å": [6.15, 5.15], "film's_change": {"furthest_move": "O by 0.25 Å", "bonds_made": "1 Ga–O"}, "saddle": {"its_unstable_mode_moves_most": "H", "hydrogen": [{"nearest_O_Å": 1.874, "its_metals": "In at 2.42 Å (5 O)", "other_H_Å": 0.749, "Bader_charge_e": -0.05}, {"nearest_O_Å": 1.81, "its_metals": "In at 2.26 Å (4 O)", "other_H_Å": 0.749, "Bader_charge_e": 0.01}], "atoms_within_3.5_Å_of_the_moving_H_xyz": "H 0.00 0.00 0.00; H 0.13 -0.49 -0.55; O -0.78 0.14 1.70; Ga -2.19 -0.60 0.54; In -0.54 2.24 0.74; O -2.11 1.16 -0.21; O 1.51 1.90 0.09; In 1.84 0.62 -1.54; O 1.26 -1.39 -1.65; O -1.87 -2.04 -0.63; In 0.66 -1.15 2.74; O 0.26 1.45 -2.74; O -0.51 -2.74 1.74; In -0.59 -2.28 -2.32", "imaginary_wavenumber_cm⁻¹": 178}, "end": {"hydrogen_is": "H₂", "hydrogen": [{"nearest_O_Å": 2.182, "its_metals": "In at 2.42 Å (6 O)", "other_H_Å": 0.746, "Bader_charge_e": -0.01}, {"nearest_O_Å": 2.066, "its_metals": "In at 2.42 Å (6 O), In at 2.44 Å (4 O)", "other_H_Å": 0.746, "Bader_charge_e": -0.02}]}, "end_over_the_start_eV": {"r²SCAN": 0.42, "HSE06": 0.43, "DD-PBE0": 0.42, "HISS": 0.45, "HSE06, relaxed": 0.42}, "barrier_eV": {"r²SCAN": 0.94, "HSE06": 0.92, "DD-PBE0": 0.92, "HISS": 0.96, "HSE06, relaxed": 0.91}, "barrier's_range_across_methods": {"eV": 0.04, "percent_of_their_mean": 5}, "zero-point_change_eV": 0.01, "rates": {"100 °C": {"prefactor_THz": 9.0, "log10_of_the_rate_per_second": {"r²SCAN": 0.3, "HSE06": 0.5, "DD-PBE0": 0.5, "HISS": 0.0, "HSE06, relaxed": 0.6}, "range_in_decades": 0.6, "H's_rate_over_D's": 1.1}, "250 °C": {"prefactor_THz": 10.0, "log10_of_the_rate_per_second": {"r²SCAN": 4.0, "HSE06": 4.2, "DD-PBE0": 4.1, "HISS": 3.8, "HSE06, relaxed": 4.2}, "range_in_decades": 0.4, "H's_rate_over_D's": 1.2}, "400 °C": {"prefactor_THz": 11.0, "log10_of_the_rate_per_second": {"r²SCAN": 6.0, "HSE06": 6.1, "DD-PBE0": 6.1, "HISS": 5.8, "HSE06, relaxed": 6.2}, "range_in_decades": 0.3, "H's_rate_over_D's": 1.2}}}]}], "note_on_the_runs": "A run of rough relaxations has up to four, with the time of all and the steps of the longest.", "run_times": ["rough r²SCAN relaxations of a search, in our DFT code, 9 runs (182 atoms): 83 to 733 s each on 8 vCPUs (AMD EPYC, Intel Xeon).", "rough r²SCAN bands, with their saddles and descents, in our DFT code, 25 runs (182 atoms): 141 to 3,668 s each on 8 vCPUs (AMD EPYC, Intel Xeon).", "rough r²SCAN bands, with their saddles and descents, in our DFT code (182 atoms): 1,993 s on 4 vCPUs (AMD EPYC).", "r²SCAN saddle search and single point, in our DFT code, 3 runs (182 atoms): 283 to 433 s each on 8 vCPUs (AMD EPYC, Intel Xeon).", "single points in HSE06, DD-PBE0, HISS, with the search for lower states, in our DFT code, 6 runs (182 atoms): 41 to 47 s each on one H100.", "HSE06 saddle search and single point, in our DFT code, 3 runs (182 atoms): 36 to 37 s each on one H100.", "r²SCAN relaxation and single point, in our DFT code, 3 runs (182 atoms): 228 to 442 s each on 8 vCPUs (AMD EPYC).", "HSE06 relaxation and single point, in our DFT code, 3 runs (182 atoms): 24 to 35 s each on one H100.", "the whole cell's rough r²SCAN force constants, by finite differences, in our DFT code, 4 runs (182 atoms): 216 to 258 s each on one H100.", "single point with r²SCAN, then the RPA, in our DFT code, 2 runs (182 atoms): 336 s each on one H100."]}